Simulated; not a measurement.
{"series": "Pairs of an interstitial H with a defect on a site of O in β-Ga2O3, at the charge +2", "what_changes": "the partner", "about": "These values are gathered from the members' own records, and the series may have further members that aren't given here. A pair of members is compared in the methods that have both. The methods disagree on it if two put it in opposite orders, each by more than any stated margin, and it's otherwise too close to tell if one is within that margin. Signs are counted likewise. A percentage is null where the mean size is within the margin. Agreement between methods doesn't show that they're right.", "quantities": [{"quantity": "the relaxation volume with the Fermi level tied to the conduction band's edge, in Å³", "methods_and_checks": ["Plane-wave PAW DFT, from supercells' stresses, with each method on its own lattice. Against measurements, and as a share of their mean size, HSE06 missed the volumes of 12 dopants in Si, Ge, GaAs and diamond by 20% on average, the pressure shifts of 16 levels in Si, Ge, GaAs and InP by 19%, and the traceless dipoles of 6 defects in Si and diamond by 26%, with every clear sign right. Most of those levels' shifts are largely the band's own. No other host was checked, and so no oxide or nitride."], "members": [{"member": "F on a site of O", "note": "In the search this pair lay above its separated parts at every Fermi level, so it isn't bound, and would last only while they can't move.", "HSE06": 19.1, "DD-r²SCAN": 18.3, "r²SCAN": 18.3}, {"member": "N on a site of O", "note": "In the search this pair lay above its separated parts at every Fermi level, so it isn't bound, and would last only while they can't move.", "HSE06": 20.7, "DD-r²SCAN": 20.2, "r²SCAN": 20.3}], "agreement": {"margin": 0.7, "all methods": {"on_each_member's_sign": {"agree": 2, "disagree": 0}, "on_each_pair's_order": {"agree": 1, "disagree": 0}}, "DD-r²SCAN against HSE06": {"on_each_member's_sign": {"agree": 2, "disagree": 0}, "on_each_pair's_order": {"agree": 1, "disagree": 0}, "mean_difference": -0.65, "mean_absolute_difference_as_percent_of_the_mean_size": 3.3, "mean_absolute_difference_in_changes_between_members_as_percent_of_their_mean_size": 18.8}, "r²SCAN against HSE06": {"on_each_member's_sign": {"agree": 2, "disagree": 0}, "on_each_pair's_order": {"agree": 1, "disagree": 0}, "mean_difference": -0.6, "mean_absolute_difference_as_percent_of_the_mean_size": 3.0, "mean_absolute_difference_in_changes_between_members_as_percent_of_their_mean_size": 25.0}}}]}